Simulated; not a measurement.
{"series": "Core-level shifts of the host's atoms around a guest on a site of Si next to P on a site of C in 4H-SiC", "what_changes": "the guest and the charge, and with them at times the shape or the kind of site", "about": "These values are gathered from the members' own records, and the series may have further members that aren't given here. A pair of members is compared in the methods that have both. The methods disagree on it if two put it in opposite orders, each by more than any stated margin, and it's otherwise too close to tell if one is within that margin. Signs are counted likewise. A percentage is null where the mean size is within the margin. Agreement between methods doesn't show that they're right.", "quantities": [{"quantity": "the C 1s shift of any C that is bonded to H, or else of the defect's own C, or else of the one whose bonds it changes most, or if our count of bonds finds none, of the one within 5.5 Å that has the largest initial-state shift, against its own site in the perfect crystal (or, if it's on none, the mean of the sites), in eV", "methods_and_checks": ["Each is a ΔSCF shift in VASP, with a whole core hole, on r²SCAN's structure in a cell of 160 sites, and is positive for a higher binding energy. A small v is a vacancy. This method missed its lab check: r²SCAN's shifts of hosts' atoms were a mean 56% off those measured for the same bonds at surfaces, at interfaces and in films, mostly too large at charged defects and too small at neutral ones, and its shifts of guests were 89% off. That of Si–H in silicon had the wrong sign, and no metal's line was checked."], "members": [{"member": "Al_Si–P_C(0)", "note": "The C is on or near a site of its own, 1.9 Å from the nearest part of the defect, and has 3 Si at 1.85 Å and 1 Al at 1.94 Å. The site of C that holds P is of kind 2 of 2, which has 4 Si at 1.89 Å in the perfect crystal. The site of Si that holds Al is of kind 1 of 2, which has 4 C at 1.88 to 1.89 Å in the perfect crystal.", "r²SCAN": -0.68, "HSE06": -0.68, "PBEsol": -0.63}, {"member": "Ga_Si–P_C(0)", "note": "The C is on or near a site of its own, 2.0 Å from the nearest part of the defect, and has 3 Si at 1.84 to 1.85 Å and 1 Ga at 1.97 Å. The site of C that holds P is of kind 2 of 2, which has 4 Si at 1.89 Å in the perfect crystal. The site of Si that holds Ga is of kind 2 of 2, which has 4 C at 1.89 to 1.90 Å in the perfect crystal.", "r²SCAN": -0.5, "HSE06": -0.51, "PBEsol": -0.45}], "agreement": {"margin": 0.1, "all methods": {"on_each_member's_sign": {"agree": 2, "disagree": 0}, "on_each_pair's_order": {"agree": 1, "disagree": 0}}, "HSE06 against r²SCAN": {"on_each_member's_sign": {"agree": 2, "disagree": 0}, "on_each_pair's_order": {"agree": 1, "disagree": 0}, "mean_difference": -0.005, "mean_absolute_difference_as_percent_of_the_mean_size": 0.8, "mean_absolute_difference_in_changes_between_members_as_percent_of_their_mean_size": 5.6}, "PBEsol against r²SCAN": {"on_each_member's_sign": {"agree": 2, "disagree": 0}, "on_each_pair's_order": {"agree": 1, "disagree": 0}, "mean_difference": 0.05, "mean_absolute_difference_as_percent_of_the_mean_size": 8.5, "mean_absolute_difference_in_changes_between_members_as_percent_of_their_mean_size": 0.0}}}, {"quantity": "the Si 2p shift of the defect's own Si, or else of the one whose bonds it changes most, or if our count of bonds finds none, of the one within 5.5 Å that has the largest initial-state shift, against its own site in the perfect crystal (or, if it's on none, the mean of the sites), in eV", "methods_and_checks": ["Each is a ΔSCF shift in VASP, with a whole core hole, on r²SCAN's structure in a cell of 160 sites, and is positive for a higher binding energy. A small v is a vacancy. This method missed its lab check: r²SCAN's shifts of hosts' atoms were a mean 56% off those measured for the same bonds at surfaces, at interfaces and in films, mostly too large at charged defects and too small at neutral ones, and its shifts of guests were 89% off. That of Si–H in silicon had the wrong sign, and no metal's line was checked. In our tests on a few gas molecules, the frozen core of this PAW file for Si made Si 2p shifts about 10% larger than all-electron ΔSCF's in PySCF with bonds to F or Cl, and about 20% with bonds to O."], "members": [{"member": "Be_Si–P_C(+1)", "note": "The Si is on or near a site of its own, 2.2 Å from the nearest part of the defect, and has 3 C at 1.85 to 1.88 Å and 1 P at 2.19 Å. The site of Si that holds Be is of kind 2 of 2, which has 4 C at 1.89 to 1.90 Å in the perfect crystal. The site of C that holds P is of kind 2 of 2, which has 4 Si at 1.89 Å in the perfect crystal. In the search for starts, another spin was too close to this closed shell to tell which is lower. With the hole the lowest empty level lies only 0.18 eV in r²SCAN and 0.14 eV in PBEsol above the highest filled one, at this k-point. So some charge may have fallen towards that hole, or another final state may lie close by, and this shift is less sure.", "r²SCAN": 0.26, "HSE06": 0.35, "PBEsol": 0.25}, {"member": "Be_Si–P_C(-1)", "note": "The Si is on or near a site of its own, 2.1 Å from the nearest part of the defect, and has 3 C at 1.86 to 1.87 Å and 1 P at 2.14 Å. The site of Si that holds Be is of kind 2 of 2, which has 4 C at 1.89 to 1.90 Å in the perfect crystal. The site of C that holds P is of kind 2 of 2, which has 4 Si at 1.89 Å in the perfect crystal.", "r²SCAN": -0.54, "HSE06": -0.52, "PBEsol": -0.52}, {"member": "Mg_Si–P_C(-1)", "note": "The Si is on or near a site of its own, 2.1 Å from the nearest part of the defect, and has 3 C at 1.86 to 1.88 Å and 1 P at 2.12 Å. The site of C that holds P is of kind 2 of 2, which has 4 Si at 1.89 Å in the perfect crystal. The site of Si that holds Mg is of kind 1 of 2, which has 4 C at 1.88 to 1.89 Å in the perfect crystal.", "r²SCAN": -0.47, "HSE06": -0.46, "PBEsol": -0.46}], "agreement": {"margin": 0.1, "all methods": {"on_each_member's_sign": {"agree": 3, "disagree": 0}, "on_each_pair's_order": {"agree": 2, "disagree": 0, "too_close_to_tell": 1}}, "HSE06 against r²SCAN": {"on_each_member's_sign": {"agree": 3, "disagree": 0}, "on_each_pair's_order": {"agree": 2, "disagree": 0, "too_close_to_tell": 1}, "mean_difference": 0.04, "mean_absolute_difference_as_percent_of_the_mean_size": 9.4, "mean_absolute_difference_in_changes_between_members_as_percent_of_their_mean_size": 10.0}, "PBEsol against r²SCAN": {"on_each_member's_sign": {"agree": 3, "disagree": 0}, "on_each_pair's_order": {"agree": 2, "disagree": 0, "too_close_to_tell": 1}, "mean_difference": 0.00667, "mean_absolute_difference_as_percent_of_the_mean_size": 3.1, "mean_absolute_difference_in_changes_between_members_as_percent_of_their_mean_size": 3.8}}}]}